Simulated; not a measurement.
{"formula": "Ca4Au5Ga3", "space_group": "Cm", "property": "Bader charges", "method": {"name": "r²SCAN, with Bader's analysis of the density", "program": "our DFT code", "known_error": "In our tests on over 100 crystals, our DFT code's and VASP's mean charges of an element differed by 0.01 e in the median, and by about 0.3 e at most, in perchlorates, where our DFT code's match a calculation with all the electrons."}, "notes": ["Sites are numbered by element in the order of the structure's list, and are given only where an element's atoms differ by 0.05 e or more.", "A Bader charge is not an oxidation state: in a salt it's usually smaller, and in an alloy it also counts how the atoms share the space.", "Our own script averages the atoms' charges, and gives any maximum of the density on a bond between two like atoms of a non-metal or metalloid to those atoms.", "Electrons between the atoms, as in an electride, count as an atom's unless the density has a maximum there.", "The values leave out spin–orbit coupling."], "structure": {"cell": {"a": 10.727, "b": 4.539, "c": 10.683, "beta": 93.69}, "sites": [["Ca", "2a", 0, 0, 0], ["Ca", "2a", 0.1918, 0, 0.2902], ["Ca", "2a", 0.4894, 0, 0.4969], ["Ca", "2a", 0.7017, 0, 0.7919], ["Au", "2a", 0.1902, 0, 0.5815], ["Au", "2a", 0.4149, 0, 0.8], ["Au", "2a", 0.4847, 0, 0.1933], ["Au", "2a", 0.7131, 0, 0.0781], ["Au", "2a", 0.8944, 0, 0.3093], ["Ga", "2a", 0.298, 0, 0.0093], ["Ga", "2a", 0.7891, 0, 0.5185], ["Ga", "2a", 0.9819, 0, 0.6998]], "relaxed_in": "r²SCAN", "starting_structure": "a guess, made by putting other elements into another crystal's structure, and relaxing or resizing it with learned potentials"}, "values": {"mean_charges_e": {"Ca": 1.43, "Au": -1.1, "Ga": -0.07}, "charges_of_unlike_sites_e": {"Au1": -1.27, "Au2": -1.26, "Au3": -0.93, "Au4": -1.11, "Au5": -0.96, "Ga1": 0.04, "Ga2": -0.08, "Ga3": -0.16}, "mean_basin_volumes_Å3": {"Ca": 13.9, "Au": 28.8, "Ga": 20.1}}, "ground_state": {"method": "r²SCAN", "program": "our DFT code", "energy_above_hull_meV_per_atom": 1, "magnetic_order": "none"}, "run_times": {"this_property": ["Our DFT code, r²SCAN single point with Bader charges (12 atoms, 384 k-points): 20 s on 16 vCPUs (AMD EPYC)."]}}